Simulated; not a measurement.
{"title": "Diffusion of Cl through Ru, as an interstitial", "series": ["Cl in elemental metals, between the sites", "Light impurities in Ru, between the sites"], "method": "Plane-wave PAW DFT in VASP 6.6.1, in a neutral periodic cell of the ideal crystal, of fixed size, with no spin–orbit coupling. The supercells have no spin, though PBEsol tested the guest's main structures for a moment. The learned potentials PET-OMat-S 1.0 and PET-MAD-S 1.6 proposed structures and shaped the optimiser's steps, and give none of the values. r²SCAN relaxed them with quicker settings: a coarse 3×3×2 k-mesh, a smearing of 0.2 eV, a cutoff of 400 eV, and softer PAW datasets, some with fewer semicore shells. Those also gave the guest's force constants, by central differences with the host held still. Its final energies are single points at 500 eV, with the recommended or harder datasets, on a 6×6×5 mesh in the coarse mesh's density (Harris's energy), extrapolated from a smearing of 0.1 eV to none. For those each structure was given any symmetry that it had within 0.1 Å, and stretched to those datasets' lattice, which was relaxed at 800 eV. r²SCAN+rVV10, PBEsol and RPBE gave single points at those structures on the coarse mesh, stretched to each one's own lattice (for r²SCAN+rVV10 only to first order, by the pressure), and take r²SCAN's correction for the mesh and its force constants. Each relaxed its own gases and elements.", "search": "Between them the potentials found 4 forms and tried 66 paths. r²SCAN's runs on those that could matter numbered 7 for single points, 2 for relaxations and 2 for searches for saddles. Each new saddle that converged was followed down to its ends. Twenty random cases were searched again, harder and from another seed but with the same potentials. They gave no path that was over 0.02 eV (1%) lower. The guest may push out a host atom that stays near, but the crystal has no other defect. In a real film, grain boundaries are often much faster than the lattice.", "definitions": "A migration barrier is the highest saddle of the lowest path found on which the guest can travel without end in those directions, over its lowest form. Directions are on the conventional cell's three axes. The diffusivity is a lone interstitial's, from harmonic transition-state theory for each hop found, summed over the crystal's network of them. It counts only the guest's own vibrations, and leaves out the host's, tunnelling, recrossing, expansion, melting and changes of phase. The theory fails where a barrier is under a few kT, and an error of 0.1 eV is 0.75 decades at 400 °C. The activation energy and D₀ are those of the tangent to ln D against 1/kT. The permeability is the interstitials' steady flux times a film's thickness, with 1 bar of each named gas on one side and no guest on the other. It assumes a dilute solution, surfaces in equilibrium with the gases, and that no compound of the guest forms, so under a reactive gas it's only a coefficient, to be scaled down to the guest's real activity. A relaxation volume is the defect's swelling of the crystal at a fixed shape: the rise in the cell's pressure times its volume, over the bulk modulus for an even scaling of the perfect crystal. A free crystal's can differ much where the crystal is anisotropic or its atoms shift under pressure, and a small one even in sign. The strain energy is roughly what the even swelling would release, and hasn't been taken off.", "known_errors": "We found no sound measurement for this sort of guest and host, so these values are unchecked. In tests, a still finer mesh moved barriers by up to 0.04 eV (3%) in eight cases, harder datasets at 600 eV by up to 0.01 eV (1%) in six, and a self-consistent density by as much in five. The fine mesh's own correction can be 0.2 eV (about 10%), so the path that the coarse one chose may not be quite the lowest. The cell's size wasn't tested. Relaxation volumes come from the coarse mesh, and were up to 12% off for five interstitials, and probably about 20% for copper's vacancy, though one doubtful test gave 50%. A hop that seemed to lie well under the highest had only one single point, which can miss its top.", "doubts": ["Some of these results are doubtful; see the notes after them."], "host": {"name": "Ru", "structure": "hexagonal close-packed", "space_group": "P6_3/mmc (194)", "r²SCAN lattice constants, Å": [2.708, 2.708, 4.268], "r²SCAN bulk modulus, under a uniform stretch with no relaxation, GPa": 339, "supercell": "96 sites, about 11 Å or more from their images"}, "traps": "In r²SCAN, a vacancy binds this guest by 5.97 eV. With vacancies in equilibrium, r²SCAN has only about 10^-25 of the guests as interstitials at 400 °C. So a measured diffusivity would be that much lower, unless the guest moves faster with vacancies, which wasn't calculated. Such traps lower the effective diffusivity, but not the steady permeation by interstitials.", "values": {"migration barrier within the (0 0 1) plane, eV": {"static": {"r²SCAN": 0.89, "r²SCAN+rVV10": 0.91, "PBEsol": 0.93, "RPBE": 0.83}, "with zero-point energies": {"r²SCAN": 0.88, "r²SCAN+rVV10": 0.9, "PBEsol": 0.92, "RPBE": 0.82}}, "migration barrier in all three dimensions, eV": {"static": {"r²SCAN": 1.11, "r²SCAN+rVV10": 1.15, "PBEsol": 1.23, "RPBE": 1.05}, "with zero-point energies": {"r²SCAN": 1.1, "r²SCAN+rVV10": 1.14, "PBEsol": 1.22, "RPBE": 1.03}}, "agreement": "r²SCAN, r²SCAN+rVV10, PBEsol and RPBE put the lowest static barrier from 0.83 to 0.93 eV, a spread of 11% of r²SCAN's value.", "diffusivity in the fastest direction": {"direction, in r²SCAN at 400 °C": "within the (0 0 1) plane", "log₁₀ D, with D in m²/s": {"100 °C": {"r²SCAN": -18.3, "r²SCAN+rVV10": -18.6, "PBEsol": -18.9, "RPBE": -17.5}, "400 °C": {"r²SCAN": -13.0, "r²SCAN+rVV10": -13.1, "PBEsol": -13.3, "RPBE": -12.6}, "800 °C": {"r²SCAN": -10.6, "r²SCAN+rVV10": -10.7, "PBEsol": -10.7, "RPBE": -10.3}}, "activation energy at 400 °C, eV": {"r²SCAN": 0.87, "r²SCAN+rVV10": 0.89, "PBEsol": 0.93, "RPBE": 0.81}, "log₁₀ D₀ at 400 °C, with D₀ in m²/s": {"r²SCAN": -6.5, "r²SCAN+rVV10": -6.5, "PBEsol": -6.3, "RPBE": -6.5}}, "diffusivity in the slowest direction": {"direction, in r²SCAN at 400 °C": "along [0 0 1]", "log₁₀ D, with D in m²/s": {"100 °C": {"r²SCAN": -21.5, "r²SCAN+rVV10": -22.0, "PBEsol": -23.0, "RPBE": -20.6}, "400 °C": {"r²SCAN": -14.9, "r²SCAN+rVV10": -15.2, "PBEsol": -15.7, "RPBE": -14.4}, "800 °C": {"r²SCAN": -11.9, "r²SCAN+rVV10": -12.0, "PBEsol": -12.3, "RPBE": -11.6}}, "activation energy at 400 °C, eV": {"r²SCAN": 1.09, "r²SCAN+rVV10": 1.13, "PBEsol": 1.22, "RPBE": 1.02}, "log₁₀ D₀ at 400 °C, with D₀ in m²/s": {"r²SCAN": -6.7, "r²SCAN+rVV10": -6.7, "PBEsol": -6.6, "RPBE": -6.8}}, "log₁₀ of the permeability in the fastest direction, in atoms m⁻¹ s⁻¹": {"under Cl₂": {"100 °C": {"r²SCAN": -87.0, "r²SCAN+rVV10": -86.4, "PBEsol": -85.2, "RPBE": -87.2}, "400 °C": {"r²SCAN": -40.5, "r²SCAN+rVV10": -40.1, "PBEsol": -39.5, "RPBE": -40.6}, "800 °C": {"r²SCAN": -18.8, "r²SCAN+rVV10": -18.6, "PBEsol": -18.2, "RPBE": -18.9}}, "under HCl and H₂": {"100 °C": {"r²SCAN": -100.3, "r²SCAN+rVV10": -99.6, "PBEsol": -98.0, "RPBE": -99.6}, "400 °C": {"r²SCAN": -48.0, "r²SCAN+rVV10": -47.6, "PBEsol": -46.8, "RPBE": -47.7}, "800 °C": {"r²SCAN": -23.7, "r²SCAN+rVV10": -23.4, "PBEsol": -22.9, "RPBE": -23.5}}}}, "the lowest form, in r²SCAN": {"form": "The guest lies 1.83 Å from the nearest site, which is one of Ru.", "guest's nearest atoms' distances, Å": {"Ru": [2.13, 2.13, 2.13, 2.18, 2.18, 2.18]}, "guest's Bader charge, e": -0.62, "guest's Bader volume, Å³": 10.4, "quanta of the guest's vibrations, meV": [46, 56, 56], "relaxation volume, Å³": 19.3, "strain energy of the fixed cell, eV": 0.3, "atoms around the guest (x y z from it, Å)": "Ru -1.59 0.92 1.07; Ru 1.59 0.92 1.07; Ru 0.00 -1.84 1.07; Ru 0.00 1.76 -1.28; Ru -1.53 -0.88 -1.28; Ru 1.53 -0.88 -1.28; Ru 0.00 3.17 0.98; Ru 2.74 -1.58 0.98; Ru -2.74 -1.58 0.98; Ru -2.75 1.59 -1.20; Ru 2.75 1.59 -1.20; Ru 0.00 -3.17 -1.20; Ru 0.00 1.57 3.11; Ru -1.36 -0.79 3.11; Ru 1.36 -0.79 3.11"}, "the highest saddle for travel within the (0 0 1) plane, in r²SCAN": {"on a hop in which": "the guest moves 1.6 Å", "form": "The guest lies 1.52 Å from the nearest site, which is one of Ru.", "guest's nearest atoms' distances, Å": {"Ru": [2.04, 2.04, 2.04, 2.48, 2.51, 2.51, 2.55]}, "guest's Bader charge, e": -0.58, "guest's Bader volume, Å³": 10.9, "quanta of the guest's vibrations across the path, meV": [66, 69], "relaxation volume, Å³": 20.6, "strain energy of the fixed cell, eV": 0.35, "atoms around the guest (x y z from it, Å)": "Ru 0.78 0.45 1.83; Ru -0.98 1.43 -1.08; Ru 0.75 -1.56 -1.08; Ru 2.02 1.17 -0.84; Ru -2.08 0.42 1.35; Ru -0.68 -2.01 1.35; Ru -2.08 -1.20 -0.86; Ru 0.63 0.37 -2.98; Ru -0.69 2.74 1.33; Ru 2.03 -1.97 1.33"}, "the highest saddle for travel in all three dimensions, in r²SCAN": {"on a hop in which": "the guest moves 1.26 Å", "form": "The guest lies 1.56 Å from the nearest site, which is one of Ru.", "guest's nearest atoms' distances, Å": {"Ru": [2.03, 2.03, 2.03, 2.29, 2.29]}, "guest's Bader charge, e": -0.54, "guest's Bader volume, Å³": 11.1, "quanta of the guest's vibrations across the path, meV": [67, 67], "relaxation volume, Å³": 21.9, "strain energy of the fixed cell, eV": 0.39, "atoms around the guest (x y z from it, Å)": "Ru 1.76 -1.02 0.00; Ru -1.76 -1.02 0.00; Ru 0.00 2.03 0.00; Ru 0.00 0.00 -2.29; Ru 0.00 0.00 2.29; Ru 2.71 1.56 0.00; Ru -2.71 1.56 0.00; Ru 0.00 -3.12 0.00"}, "path": {"about": "These hops can be repeated without end, with any steps between forms that differ by under 0.35 Å, which are taken to have no barrier and aren't listed. Energies here are r²SCAN's with the quicker settings, which can be 0.1 eV or more off, over form A, which is the lowest. A form with no energy wasn't fully relaxed in DFT, and its shape may be a learned potential's.", "forms": {"A": {"energy, eV": 0.0, "form": "The guest lies 1.83 Å from the nearest site, which is one of Ru.", "guest's nearest atoms' distances, Å": {"Ru": [2.13, 2.13, 2.13, 2.18, 2.18, 2.18]}}, "B": {"energy, eV": 0.0, "form": "The guest lies 1.5 Å from the nearest site, which is one of Ru.", "guest's nearest atoms' distances, Å": {"Ru": [2.05, 2.07, 2.07, 2.07]}}}, "hops": [{"from": "B", "to": "A", "in which": "the guest moves 1.6 Å", "top, eV": 0.84}, {"from": "A", "to": "B", "in which": "the guest moves 1.6 Å", "top, eV": 0.84}]}, "notes_on_the_results": {"doubts": ["The fixed cell holds 0.30 eV of strain with the lowest interstitial, and in a larger one its energy would probably be lower by half of that or more.", "The fixed cell holds 0.35 eV of strain with the highest saddle, and in a larger one its energy would probably be lower by half of that or more.", "The fixed cell holds 0.39 eV of strain with the highest saddle of a further direction, and in a larger one its energy would probably be lower by half of that or more."]}, "run_times": ["a perfect crystal, relaxed in r²SCAN in VASP, 3 runs (2 atoms): 57 to 216 s each on 32 vCPUs (AMD EPYC, Intel Xeon).", "a perfect crystal, relaxed in PBEsol in VASP, 2 runs (2 atoms): 61 to 92 s each on 32 vCPUs (AMD EPYC).", "a perfect crystal, relaxed in RPBE in VASP, 2 runs (2 atoms): 104 to 131 s each on 32 vCPUs (AMD EPYC).", "a perfect crystal, relaxed in r²SCAN+rVV10 in VASP, 2 runs (2 atoms): 146 to 169 s each on 32 vCPUs (AMD EPYC, Intel Xeon).", "a reference gas, relaxed in r²SCAN in VASP, with its vibrations, 3 runs (2 atoms): 197 to 272 s each on 16 vCPUs (AMD EPYC).", "a reference gas, relaxed in PBEsol in VASP, with its vibrations, 3 runs (2 atoms): 118 to 195 s each on 16 vCPUs (AMD EPYC).", "a reference gas, relaxed in RPBE in VASP, with its vibrations, 3 runs (2 atoms): 90 to 118 s each on 16 vCPUs (AMD EPYC).", "a reference gas, relaxed in r²SCAN+rVV10 in VASP, with its vibrations, 3 runs (2 atoms): 550 to 918 s each on 16 vCPUs (AMD EPYC).", "single points in r²SCAN and r²SCAN+rVV10 in VASP, with Bader charges by critic2, and r²SCAN's levels on the fine mesh, 5 runs (96 to 97 atoms): 2,593 to 9,973 s each on 32 vCPUs (AMD EPYC, Intel Xeon).", "a PBEsol single point in VASP, on the coarse mesh, 5 runs (96 to 97 atoms): 991 to 2,242 s each on 16 vCPUs (AMD EPYC, Intel Xeon).", "a RPBE single point in VASP, on the coarse mesh, 5 runs (96 to 97 atoms): 1,095 to 3,815 s each on 16 vCPUs (AMD EPYC).", "a search for forms and paths with the learned potential PET-OMat-S 1.0, which only proposes structures (97 atoms): 361 s on 8 vCPUs (AMD EPYC).", "a search for forms and paths with the learned potential PET-MAD-S 1.6, which only proposes structures (97 atoms): 807 s on 8 vCPUs (AMD EPYC).", "the choice of the next runs, with any further paths from the learned potential PET-OMat-S 1.0, 5 runs: 2 to 44 s each on 4 vCPUs (AMD EPYC, Intel Xeon).", "a r²SCAN single point in VASP, to screen a proposed structure, 7 runs (97 atoms): 1,179 to 2,435 s each on 16 vCPUs (AMD EPYC, Intel Xeon).", "a r²SCAN relaxation in VASP, with the guest's force constants, 2 runs (97 atoms): 3,546 to 3,642 s each on 32 vCPUs (AMD EPYC).", "a r²SCAN search for a saddle in VASP, with the guest's force constants and a descent to its ends, 2 runs (97 atoms): 2,412 to 6,803 s each on 32 vCPUs (AMD EPYC).", "PBEsol single points in VASP, with and without spin, 2 runs (97 atoms): 3,148 to 3,919 s each on 16 vCPUs (AMD EPYC, Intel Xeon)."]}